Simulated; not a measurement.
{"formula": "SnTc2F8", "space_group": "C2/m", "property": "effective masses", "method": {"name": "r²SCAN+rVV10 without spin–orbit coupling or phonons, as the bare bands' conductivity masses, averaged over each edge's carriers at 300 K", "program": "The DFT code and BoltzTraP2 26.3.1"}, "notes": ["A carrier's mass is the harmonic mean over directions.", "The distance to the next band is the least at one k-point, among the states within 0.1 eV of the edge.", "Spin–orbit coupling on its heavy atoms can change the masses markedly.", "The moments are held in their order, which a real crystal may have lost at 300 K. Another order, even of nearly the same energy, can halve or double a heavy mass.", "Values are capped at 50 mₑ. A heavier mass is only rough, and the interpolation's noise can make it far too light.", "The remaining notes are on the crystal's structure and ground state.", "Without a U, the gap in r²SCAN+rVV10 of a compound with moments on an open d shell can be several times too narrow.", "r²SCAN+rVV10 can choose the wrong magnetic order, or give one to a crystal that really has none."], "caution": "Some of these results are doubtful; see the notes after them.", "values": {"electron_mass_mₑ": "over 50", "electron_masses_by_direction_mₑ": {"at 2° from a": "over 50", "along b": "over 50", "at 2° from the normal to the ab plane": "over 50"}, "electron_density_of_states_mass_mₑ": 41, "effective_density_of_conduction_states_at_300_K_per_cm3": 6.6e+21, "distance_to_the_next_conduction_band_of_its_spin_eV": 0.0, "hole_mass_mₑ": 1.2, "hole_masses_by_direction_mₑ": {"along b": 0.68, "at 7° from a": 1.1, "at 7° from the normal to the ab plane": 6.7}, "hole_density_of_states_mass_mₑ": 2.6, "effective_density_of_valence_states_at_300_K_per_cm3": 1e+20, "distance_to_the_next_valence_band_of_its_spin_eV": 0.01}, "structure": {"cell": {"a": 8.166, "b": 7.921, "c": 5.301, "beta": 112.98}, "sites": [["Sn", "2a", 0, 0, 0], ["Tc", "4i", 0.4365, 0, 0.7815], ["F", "4i", 0.1913, 0, 0.7359], ["F", "4i", 0.3434, 0, 0.2933], ["F", "8j", 0.0764, 0.2585, 0.2722]], "relaxed_in": "r²SCAN+rVV10", "starting_structure": "a guess, made by putting other elements into another crystal's structure, and relaxing or resizing it with learned potentials"}, "ground_state": {"method": "r²SCAN+rVV10", "program": "dft", "energy_above_hull_meV_per_atom": 6, "magnetic_order": "antiferromagnetic"}, "notes_on_the_results": {"notes": ["Electrons: 60 mₑ at 2° from a, 69 along b and 180 at 2° from the normal to the ab plane, with a harmonic mean of 82. Their density-of-states mass, with all bands and valleys, is 40.9 mₑ. At the edge's own wavevector, the next band of its spin lies 0.06 eV higher. Among the states within 0.1 eV of the edge, that vertical distance falls to zero.", "The magnetic cell is twice as large as the crystal's primitive cell. That folds the bands, so the next band can be the same one, brought from another wavevector."], "on_the_method": {"known_error": "We have no test on magnets or on bands as narrow as its electrons', whose masses depend strongly on the functional, and whose real carriers often hop as small polarons."}}, "run_times": {"this_property": ["r²SCAN+rVV10 single point with band energies, 5 runs (22 atoms, 147 k-points, spin-polarised): from 30 s (bands at 320 k-points) to 2.0 min (bands at 266 k-points) on 16 vCPUs, summing to 5.2 min.", "BoltzTraP2, band interpolation and Boltzmann transport (22 atoms, 20 bands, 579 irreducible k-points): 12 s on 4 vCPUs (AMD EPYC).", "Together these used 84 vCPU-minutes."]}}